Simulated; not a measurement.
{"formula": "Hf2Rh4Pd2B", "space_group": "I4/mmm", "property": "plasma frequency and Fermi velocity", "method": {"name": "r²SCAN", "program": "The DFT code and BoltzTraP2 26.3.1", "known_error": "In our tests on 28 metals, its plasma frequencies missed the measured ones by 13% in the median and were mostly too high, most of all in the magnets Fe and FeSn, at 1.7 and 2.6 times the measured."}, "notes": ["BoltzTraP2 interpolated the bands from 2393 irreducible k-points. The sums over the Fermi surface are at 300 K, without spin–orbit coupling. The plasma frequency is Drude's, unscreened. All electrons are taken to have one mean free path λ, which isn't calculated. Correlations that make electrons heavier are left out."], "values": {"plasma_frequency_eV": 3.1, "rms_fermi_velocity_1e5_m_per_s": 3.06, "resistivity_times_mean_free_path_1e-16_ohm_m2": 18.9, "lowest_plasma_frequency_eV": 2.86, "highest_plasma_frequency_eV": 3.21, "resistivity_times_mean_free_path_along_best_axis_1e-16_ohm_m2": 16.9, "resistivity_times_mean_free_path_along_worst_axis_1e-16_ohm_m2": 24.8}, "structure": {"cell": {"a": 5.716, "c": 7.94}, "sites": [["Hf", "4d", 0, 0.5, 0.25], ["Pd", "4e", 0, 0, 0.261], ["Rh", "8h", 0.2537, 0.2537, 0], ["B", "2a", 0, 0, 0]], "relaxed_in": "r²SCAN", "starting_structure": "a guess, made by putting other elements into a known structure and scaling its cell"}, "ground_state": {"method": "r²SCAN", "program": "dft", "energy_above_hull_meV_per_atom": 12, "magnetic_order": "none"}, "notes_on_the_results": {"notes": ["The plasma frequency is 3.21 eV in the ab plane and 2.86 along c, with a root mean square of 3.10. On their own k-mesh, these sums have 0.57 states per eV and atom at the Fermi level.", "The resistivity times λ is 16.9 × 10⁻¹⁶ Ω m² in the ab plane and 24.8 along c, with a harmonic mean of 18.9."]}, "run_times": {"this_property": ["r²SCAN single point with band energies, 2 runs (9 atoms, 7×7×7 k-mesh): 12 s (bands at 59 k-points) and 18 s (bands at 150 k-points) on 4 vCPUs (AMD EPYC).", "r²SCAN single point with band energies, 8 runs (9 atoms, 7×7×7 k-mesh): from 13 s (bands at 320 k-points) to 26 s (bands at 1,196 k-points) on 16 vCPUs (AMD EPYC), summing to 2.5 min.", "BoltzTraP2, band interpolation and Boltzmann transport, 5 runs (9 atoms, 9 bands): from 5 s (349 irreducible k-points) to 56 s (2,393 irreducible k-points) on 4 vCPUs (AMD EPYC), summing to 89 s.", "Together these used 47 vCPU-minutes."]}}